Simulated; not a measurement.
{"material": "Fm-3m CoSi₂(110) on F-43m YNiSb(110)", "family": "metals on semiconductors and insulators", "design": {"substrate": "YNiSb", "film": "CoSi2", "fit": 1}, "method": "One abrupt interface between two stoichiometric slabs in vacuum, at 0 K, with the film strained to the substrate. Indices are on the axes of each space group's standard setting. Each crystal was relaxed beforehand in r²SCAN+rVV10 in VASP. The learned potential PET-MAD ranked its faces and endings, and with D3 chose the arrangement, and but for magnetic metals and some other magnets set the film's thinning and inner displacements and each slab's far face, which DFT holds as they are. r²SCAN+rVV10 in our DFT code (PAW, 480 eV, dipole correction) relaxed up to 6 Å on each side of the interface, and the same atoms of each slab alone, for up to three pairs of endings. The values are those of the pair with the highest work of separation less the cost of its two cuts, which is the potential's less what the bare slabs gain in DFT. Band edges are those of the unstrained bulk crystals in HSE06, plus any spin–orbit shift from r²SCAN in VASP, lined up by the atoms' potentials in each slab's middle, and followed to the interface along any field there.", "check_against_measurements": {"summary": "The barriers were compared with published measurements on 249 pairs, whatever face was measured and with a pair's two barriers related by its measured gap, and were 0.45 eV off for electrons and 0.53 for holes (root mean square), with the largest misses on wide gaps. Their differences between two substrates under one metal beat predicting none, though for electrons only narrowly without the gaps of over 5 eV, but those between two metals on one substrate didn't: they were 0.44 eV off against 0.38, though 70% of those measured at 0.2 eV or more had the right sign. The works were compared with those of 62 pairs, mostly from liquid drops on ceramics or glass and then raised by 28% (the median by which the solid metals' calculated surface energies exceed their liquids' measured surface tensions), and were 0.76 J/m² too high on average, most of all on nitrides, SiC and diamond, and their differences were worse than predicting none (1.04 against 0.54 J/m²). The dipole is unchecked. Where two metals' barriers were calculated to differ by 0.65 eV or more, the measured difference was typically a third of that, so a ranking of metals is the calculation's, and may not hold in real contacts. The 25 electron barriers that were calculated at 0.6 eV or less, with 1.5 eV or more for holes, were 0.5 eV too low on average. About a fifth of the library was added after this comparison: most of its magnets, ordered alloys and semimetals, every crystal of over 24 atoms, and those with Pr, Nd or a noble gas. Eleven electron barriers with those metals, seven of them Cr's, were then 0.77 eV off, or 0.43 without Cr on BN, which was 2.2 eV too low. Three more were stopped unfinished.", "properties": {"electron barrier": {"bar": "missed, with an error in a change of substrate of 0.63 eV, against a bar of 0.40 and 1.31 for predicting no change", "least_change_taken_as_resolved": "0.65 eV"}, "hole barrier": {"bar": "missed, with an error in a change of substrate of 0.80 eV, against a bar of 0.40 and 1.71 for predicting no change", "least_change_taken_as_resolved": "0.8 eV"}}, "failed": {"a barrier's change between two metals on one substrate": "an error of 0.44 eV, against a bar of 0.40 and 0.38 for predicting no change", "work of separation": "an error in a change of 1.04 J/m², against a bar of 0.45 and 0.54 for predicting no change"}}, "known_limit": "Against measurements of liquid metals on crystals with a gap, this method's works of separation did worse than predicting no change. They are those of ideal, clean faces, and can be many times the measured ones, above all on diamond, SiC and nitrides. Our DFT code often warns that a k-mesh, which is shifted off Γ, lacks the crystal's symmetry. For 107 bulk crystals with that warning, the HSE06 gaps were within 0.1 eV of VASP's. Its effect on the slabs is untested.", "warnings": ["Nothing tests how far the two crystals would react in time, or whether this interface could be grown. Other faces, endings or oxygen contents can give very different values."], "substrate": {"formula": "YNiSb", "space_group": "F-43m", "lattice_lengths_A": [6.312, 6.312, 6.312], "face": "(110)", "cells_in_the_ending": 1, "outer_planes_before_relaxing": "YNiSb, YNiSb at 2.2 Å", "on_the_relaxed_bare_face": "each element's outermost atom lies at a depth of 0.0 Å for Sb, 0.1 Å for Y and 0.3 Å for Ni", "hse06_gap_eV": 0.4, "r2scan_rvv10_gap_without_spin_orbit_coupling_eV": 0.4, "spin_orbit_coupling_included": true, "bare_ionisation_energy_eV": 3.8, "bare_electron_affinity_eV": 3.4}, "film": {"formula": "CoSi2", "space_group": "Fm-3m", "lattice_lengths_A": [5.308, 5.308, 5.308], "face": "(110)", "cells_in_the_ending": 1, "outer_planes_before_relaxing": "CoSi₂, CoSi₂ at 1.9 Å", "on_the_relaxed_bare_face": "each element's outermost atom lies at a depth of 0.0 Å for Co and 0.1 Å for Si", "note": "The lattice lengths are the unstrained crystal's, and the bare levels the strained film's.", "bare_work_function_eV": 5.11}, "fit": "3 cells of CoSi₂(110) on 2 of YNiSb(110), with [1-1-2] along [001], in 56.3 Å² and 123 atoms; the film is strained by −2.9% and −2.9% in the plane and +2.2% along its normal", "values": {"electron_barrier_eV": 0.13, "hole_barrier_eV": 0.28, "work_of_separation_J_per_m2": 2.45, "shortest_distance_across_A": 2.18, "interface_dipole_eV": 1.58}, "standard_errors": {}, "definitions": {"electron_barrier_eV": "The substrate's conduction edge less the Fermi level.", "hole_barrier_eV": "The Fermi level less the substrate's valence edge.", "work_of_separation_J_per_m2": "The energy to part the interface into two relaxed slabs, with the film still strained.", "shortest_distance_across_A": "The shortest distance between an atom of the substrate and one of the film.", "interface_dipole_eV": "How far joining raises the film's levels against the substrate's, from where a common vacuum level puts them."}, "search": ["the learned potential PET-MAD, with D3's dispersion, relaxed 32 placings, and has a work of separation of 2.58 J/m² for this one", "YNiSb ends, before relaxing and in one cell of its face, in YNiSb, YNiSb at 2.2 Å", "CoSi₂ ends, before relaxing and in one cell of its face, in CoSi₂, CoSi₂ at 1.9 Å"], "other_endings": [], "bonding": "shortest distance across 2.18 Å (Si–Ni, the film's atom first); contacts within 1.17 times their covalent radii and 0.7 Å of both atoms' shortest: Si–Ni 7.1 per nm² at 2.18–2.46 Å, Co–Ni 3.5 per nm² at 2.53–2.74 Å, Co–Sb 1.8 per nm² at 2.57 Å, Co–Y 3.5 per nm² at 2.68–3.24 Å, Si–Y 7.1 per nm² at 2.83–2.98 Å, Si–Sb 1.8 per nm² at 2.86 Å", "structure": {"cell_A": [[0.0, 6.312, 0.0], [-8.927, 0.0, 0.0], [0.0, 0.0, 48.0]], "symbols": "Y Ni Sb Y Ni Sb Y Ni Sb Y Ni Sb Y Ni Sb Y Ni Sb Y Ni Sb Y Ni Sb Y Ni Sb Y Ni Sb Y Ni Sb Y Ni Sb Y Ni Sb Y Ni Sb Y Ni Sb Y Ni Sb Y Ni Sb Y Ni Sb Y Ni Sb Y Ni Sb Co Si Si Co Si Si Co Si Si Co Si Si Co Si Si Co Si Si Co Si Si Co Si Si Co Si Si Co Si Si Co Si Si Co Si Si Co Si Si Co Si Si Co Si Si Co Si Si Co Si Si Co Si Si Co Si Si Co Si Si Co Si Si", "substrate_atoms": 60, "positions_from_the_learned_potential_A": [[-2.23, 3.2, 7.07], [-4.47, 1.51, 7.26], [-2.23, 0.06, 7.01], [-4.46, 6.31, 9.32], [-2.23, 4.71, 9.31], [-4.47, 3.17, 9.3], [-2.23, 3.16, 11.54], [-4.46, 1.58, 11.54], [-2.23, 0.0, 11.54], [-4.46, 0.0, 13.78], [-2.23, 4.73, 13.78], [-4.46, 3.16, 13.78], [-2.23, 3.16, 16.01], [-4.46, 1.58, 16.01], [-2.23, 0.0, 16.01], [-4.46, 0.0, 18.24], [-2.23, 4.73, 18.24], [-4.46, 3.16, 18.24], [-2.23, 3.16, 20.47], [-4.46, 1.58, 20.47], [-2.23, 0.0, 20.47], [-4.49, 6.31, 22.69], [-2.23, 4.74, 22.67], [-4.46, 3.15, 22.72], [-2.23, 3.25, 24.98], [-4.49, 1.54, 24.95], [-2.24, 0.12, 24.77], [-4.05, 6.12, 27.28], [-2.2, 4.0, 27.77], [-4.54, 3.06, 27.06], [-6.7, 3.2, 7.07], [-0.0, 1.51, 7.26], [-6.69, 0.06, 7.01], [-8.93, 6.31, 9.32], [-6.7, 4.71, 9.31], [-0.0, 3.17, 9.3], [-6.69, 3.16, 11.54], [-8.93, 1.58, 11.54], [-6.69, 0.0, 11.54], [0.0, 0.0, 13.78], [-6.69, 4.73, 13.78], [0.0, 3.16, 13.78], [-6.69, 3.16, 16.01], [0.0, 1.58, 16.01], [-6.69, 0.0, 16.01], [0.0, 0.0, 18.24], [-6.69, 4.73, 18.24], [0.0, 3.16, 18.24], [-6.69, 3.16, 20.47], [0.0, 1.58, 20.47], [-6.69, 0.0, 20.47], [-8.89, 0.01, 22.68], [-6.69, 4.73, 22.69], [-0.01, 3.17, 22.7], [-6.71, 3.2, 24.92], [-8.91, 1.6, 24.88], [-6.66, 0.0, 25.03], [-0.19, 6.17, 27.06], [-6.74, 4.57, 27.61], [-8.88, 3.03, 27.12], [-8.24, 5.74, 40.99], [-0.02, 1.58, 40.94], [-7.52, 3.59, 40.94], [-8.23, 2.58, 38.99], [-5.98, 2.62, 39.1], [-7.51, 0.45, 39.1], [-8.23, 5.74, 37.18], [-0.03, 1.55, 37.12], [-7.5, 3.61, 37.12], [-8.23, 2.58, 35.24], [-5.98, 2.61, 35.24], [-7.5, 0.45, 35.24], [-8.23, 5.74, 33.34], [-0.02, 1.56, 33.33], [-7.51, 3.61, 33.33], [-8.23, 2.58, 31.38], [-5.97, 2.62, 31.4], [-7.5, 0.45, 31.43], [-8.18, 5.75, 29.53], [-0.05, 1.51, 29.55], [-7.47, 3.65, 29.6], [-2.28, 1.53, 40.99], [-2.99, 3.69, 40.94], [-1.57, 5.69, 40.94], [-2.28, 4.69, 38.99], [-0.03, 4.72, 39.1], [-1.56, 2.55, 39.1], [-2.28, 1.53, 37.18], [-3.01, 3.66, 37.12], [-1.55, 5.72, 37.12], [-2.28, 4.69, 35.24], [-0.03, 4.71, 35.24], [-1.55, 2.55, 35.24], [-2.27, 1.53, 33.32], [-3.01, 3.66, 33.36], [-1.54, 5.72, 33.37], [-2.27, 4.69, 31.5], [-0.04, 4.73, 31.41], [-1.54, 2.53, 31.41], [-2.3, 1.47, 29.44], [-3.03, 3.58, 29.75], [-1.62, 5.6, 29.46], [-5.26, 3.64, 40.99], [-5.97, 5.79, 40.94], [-4.55, 1.49, 40.94], [-5.26, 0.48, 38.99], [-3.0, 0.51, 39.1], [-4.53, 4.66, 39.1], [-5.25, 3.63, 37.18], [-5.98, 5.76, 37.12], [-4.52, 1.51, 37.12], [-5.25, 0.48, 35.24], [-3.0, 0.5, 35.24], [-4.53, 4.66, 35.24], [-5.26, 3.63, 33.32], [-5.98, 5.76, 33.36], [-4.51, 1.51, 33.36], [-5.26, 0.5, 31.49], [-2.99, 0.5, 31.4], [-4.55, 4.68, 31.42], [-5.24, 3.66, 29.46], [-5.97, 5.85, 29.5], [-4.54, 1.5, 29.59]], "relaxed_positions_A": [[-2.23, 3.2, 7.07], [-4.47, 1.51, 7.26], [-2.23, 0.06, 7.01], [-4.46, 6.31, 9.32], [-2.23, 4.71, 9.31], [-4.47, 3.17, 9.3], [-2.23, 3.16, 11.54], [-4.46, 1.58, 11.54], [-2.23, 0.0, 11.54], [-4.46, 0.0, 13.78], [-2.23, 4.73, 13.78], [-4.46, 3.16, 13.78], [-2.23, 3.16, 16.01], [-4.46, 1.58, 16.01], [-2.23, 0.0, 16.01], [-4.46, 0.0, 18.24], [-2.23, 4.73, 18.24], [-4.46, 3.16, 18.24], [-2.23, 3.16, 20.47], [-4.46, 1.58, 20.47], [-2.23, 0.0, 20.47], [-4.48, 6.3, 22.69], [-2.23, 4.72, 22.68], [-4.46, 3.14, 22.72], [-2.22, 3.22, 24.98], [-4.48, 1.54, 24.94], [-2.23, 0.1, 24.79], [-4.06, 6.09, 27.31], [-2.17, 4.0, 27.78], [-4.5, 3.03, 27.06], [-6.7, 3.2, 7.07], [-0.0, 1.51, 7.26], [-6.69, 0.06, 7.01], [-8.93, 6.31, 9.32], [-6.7, 4.71, 9.31], [-0.0, 3.17, 9.3], [-6.69, 3.16, 11.54], [-8.93, 1.58, 11.54], [-6.69, 0.0, 11.54], [0.0, 0.0, 13.78], [-6.69, 4.73, 13.78], [0.0, 3.16, 13.78], [-6.69, 3.16, 16.01], [0.0, 1.58, 16.01], [-6.69, 0.0, 16.01], [0.0, 0.0, 18.24], [-6.69, 4.73, 18.24], [0.0, 3.16, 18.24], [-6.69, 3.16, 20.47], [0.0, 1.58, 20.47], [-6.69, 0.0, 20.47], [-8.89, -0.01, 22.69], [-6.68, 4.71, 22.71], [0.0, 3.15, 22.7], [-6.7, 3.17, 24.93], [-8.88, 1.58, 24.89], [-6.64, -0.01, 25.03], [-0.18, 6.15, 27.09], [-6.76, 4.55, 27.57], [-8.88, 3.0, 27.11], [-8.26, 5.76, 41.03], [-0.04, 1.6, 40.98], [-7.54, 3.61, 40.98], [-8.25, 2.6, 39.03], [-6.0, 2.63, 39.14], [-7.53, 0.47, 39.14], [-8.25, 5.76, 37.22], [-0.05, 1.57, 37.16], [-7.52, 3.63, 37.16], [-8.25, 2.6, 35.28], [-6.0, 2.63, 35.28], [-7.52, 0.47, 35.28], [-8.25, 5.76, 33.37], [-0.04, 1.58, 33.35], [-7.53, 3.62, 33.34], [-8.26, 2.6, 31.38], [-5.98, 2.65, 31.41], [-7.52, 0.48, 31.48], [-8.18, 5.77, 29.57], [-0.08, 1.53, 29.55], [-7.49, 3.66, 29.6], [-2.3, 1.55, 41.03], [-3.02, 3.7, 40.98], [-1.59, 5.71, 40.98], [-2.3, 4.71, 39.03], [-0.05, 4.74, 39.14], [-1.58, 2.57, 39.14], [-2.3, 1.55, 37.22], [-3.03, 3.67, 37.16], [-1.57, 5.74, 37.16], [-2.3, 4.7, 35.28], [-0.05, 4.73, 35.28], [-1.57, 2.57, 35.28], [-2.3, 1.55, 33.34], [-3.03, 3.68, 33.37], [-1.57, 5.73, 33.38], [-2.3, 4.71, 31.49], [-0.06, 4.75, 31.44], [-1.57, 2.55, 31.42], [-2.33, 1.48, 29.45], [-3.05, 3.62, 29.73], [-1.62, 5.61, 29.46], [-5.28, 3.66, 41.03], [-5.99, 5.81, 40.98], [-4.57, 1.5, 40.98], [-5.28, 0.5, 39.03], [-3.02, 0.53, 39.14], [-4.55, 4.68, 39.14], [-5.27, 3.65, 37.22], [-6.0, 5.78, 37.16], [-4.54, 1.53, 37.16], [-5.27, 0.5, 35.28], [-3.02, 0.52, 35.28], [-4.55, 4.68, 35.28], [-5.28, 3.65, 33.34], [-6.0, 5.78, 33.38], [-4.54, 1.53, 33.38], [-5.29, 0.53, 31.5], [-3.02, 0.51, 31.4], [-4.57, 4.71, 31.42], [-5.26, 3.7, 29.43], [-5.98, 5.88, 29.49], [-4.58, 1.52, 29.59]], "largest_force_eV_per_A": 0.02}, "run_times": ["structure search with the learned potential PET-MAD and D3 (123 atoms): 209 s on 16 vCPUs (AMD EPYC).", "r²SCAN+rVV10 potentials and edges of a bulk crystal in our DFT code (3 atoms): 7 s on 16 vCPUs (Intel Xeon).", "HSE06 band edges of a bulk crystal in our DFT code (3 atoms): 7 s on 16 vCPUs (AMD EPYC).", "r²SCAN+rVV10 relaxation of a slab in our DFT code, 3 runs (60 to 123 atoms): 47 to 495 s each on 16 vCPUs (AMD EPYC).", "r²SCAN+rVV10 single point of a slab in our DFT code, 3 runs (60 to 123 atoms): 80 to 343 s each on 16 vCPUs (AMD EPYC, Intel Xeon)."]}